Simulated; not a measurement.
{"material": "Cm B₄C(010) on C2/c LuNbO₄(010)", "family": "junctions of semiconductors and insulators", "design": {"substrate": "LuNbO4", "film": "B4C", "fit": 1}, "method": "One abrupt interface between two stoichiometric slabs in vacuum, at 0 K, with the film strained to the substrate. Indices are on the axes of each space group's standard setting. Each crystal was relaxed beforehand in r²SCAN+rVV10 in VASP. The learned potential PET-MAD ranked its faces and endings, and with D3 chose the arrangement, and but for magnetic metals and some other magnets set the film's thinning and inner displacements and each slab's far face, which DFT holds as they are. r²SCAN+rVV10 in our DFT code (PAW, 480 eV, dipole correction) relaxed up to 6 Å on each side of the interface, and the same atoms of each slab alone, for up to three pairs of endings. The values are those of the pair with the highest work of separation less the cost of its two cuts, which is the potential's less what the bare slabs gain in DFT. Band edges are those of the unstrained bulk crystals in HSE06, plus any spin–orbit shift from r²SCAN in VASP, lined up by the atoms' potentials in each slab's middle, and followed to the interface along any field there.", "check_against_measurements": {"summary": "The valence offsets were compared with published measurements on 103 pairs, whatever face was measured, and the conduction offsets on 40, many of them derived from measured gaps. They were 0.91 and 0.93 eV off (root mean square). Half of the valence offsets were within 0.38 eV, but 19 missed by over 1 eV, and the worst by 3.9 eV. Sorted afterwards, those with a face that is said to be made neutral by a partly filled plane, or with a warning of a field, did no better than predicting no change, and those with a gap of over 6 eV were about 1.2 eV off. The work and the dipole are unchecked. About a fifth of the library was added after this comparison: most of its magnets, ordered alloys and semimetals, every crystal of over 24 atoms, and those with Pr, Nd or a noble gas.", "properties": {"valence offset": {"bar": "missed, with a mean error in a change of 0.92 eV, against a bar of 0.35 and 1.76 for predicting no change", "least_change_taken_as_resolved": "0.95 eV"}, "conduction offset": {"bar": "missed, with a mean error in a change of 0.70 eV, against a bar of 0.35 and 1.42 for predicting no change", "least_change_taken_as_resolved": "0.95 eV"}}}, "known_limit": "Where our DFT code holds a lanthanide's 4f shell in the core, it uses pslibrary's PAW files with an added f projector. That projector was set by agreement with VASP, so a repeat in VASP isn't wholly independent.", "warnings": ["The 4f electrons of Lu are held in the core, as for a trivalent atom, by pslibrary's PAW files with an added f projector that was set by agreement with VASP.", "B₄C is a small ordered cell, which stands for a crystal whose mixed atoms are usually disordered. Its gap and band edges may differ from a random one's by a few tenths of an eV.", "Real boron carbide's gap is much narrower than any ordered cell's.", "Nothing tests how far the two crystals would react in time, or whether this interface could be grown. Other faces, endings or oxygen contents can give very different values."], "caution": "Some of these results are doubtful; see the notes after them.", "substrate": {"formula": "LuNbO4", "space_group": "C2/c", "lattice_lengths_A": [6.954, 10.71, 5.019], "face": "(010)", "cells_in_the_ending": 1, "outer_planes_before_relaxing": "O₂, LuNb at 1.0 Å, O₂ at 1.9 Å, O₂ at 2.6 Å", "on_the_relaxed_bare_face": "each element's outermost atom lies at a depth of 0.0 Å for O, 1.0 Å for Lu and 1.0 Å for Nb", "hse06_gap_eV": 5.2, "r2scan_rvv10_gap_without_spin_orbit_coupling_eV": 4.1, "spin_orbit_coupling_included": true, "bare_ionisation_energy_eV": 8.67, "bare_electron_affinity_eV": 3.46}, "film": {"formula": "B4C", "space_group": "Cm", "lattice_lengths_A": [8.747, 5.592, 5.041], "face": "(010)", "cells_in_the_ending": 1, "outer_planes_before_relaxing": "B₂, B₂ at 0.5 Å, B₄C₃ at 1.4 Å, B₂ at 2.3 Å", "on_the_relaxed_bare_face": "each element's outermost atom lies at a depth of 0.0 Å for B and 1.3 Å for C", "note": "The lattice lengths are the unstrained crystal's, and the bare levels the strained film's.", "hse06_gap_eV": 3.78, "r2scan_rvv10_gap_without_spin_orbit_coupling_eV": 3.19, "spin_orbit_coupling_included": false, "bare_ionisation_energy_eV": 6.08, "bare_electron_affinity_eV": 2.3}, "fit": "2 cells of B₄C(010) on 3 of LuNbO₄(010), with [001] along [001], in 77.6 Å² and 324 atoms; the film is strained by +2.3% and −1.9% in the plane and +0.1% along its normal", "values": {"valence_offset_eV": 2.85, "conduction_offset_eV": 1.43, "work_of_separation_J_per_m2": 1.7, "shortest_distance_across_A": 1.41, "interface_dipole_eV": 0.27, "alignment": "staggered (type II), with the lower conduction edge in LuNbO₄ and the higher valence edge in B₄C"}, "standard_errors": {}, "definitions": {"valence_offset_eV": "The film's valence edge less the substrate's.", "conduction_offset_eV": "The film's conduction edge less the substrate's.", "work_of_separation_J_per_m2": "The energy to part the interface into two relaxed slabs, with the film still strained.", "shortest_distance_across_A": "The shortest distance between an atom of the substrate and one of the film.", "interface_dipole_eV": "How far joining raises the film's levels against the substrate's, from where a common vacuum level puts them."}, "search": ["the learned potential PET-MAD, with D3's dispersion, relaxed 32 placings of 2 pairs of endings, and has a work of separation of 1.89 J/m² for this one", "LuNbO₄ ends, before relaxing and in one cell of its face, in O₂, LuNb at 1.0 Å, O₂ at 1.9 Å, O₂ at 2.6 Å", "B₄C ends, before relaxing and in one cell of its face, in B₂, B₂ at 0.5 Å, B₄C₃ at 1.4 Å, B₂ at 2.3 Å"], "other_endings": ["in the same DFT with B₄C ending in B, B₂ at 0.5 Å, B at 1.0 Å, B₄C₃ at 1.9 Å (the cut goes through a plane of B₂, and leaves it partly filled, with B), which ranks 0.54 J/m² behind: valence offset +3.46 eV, conduction offset +2.04 eV, dipole +0.92 eV and work of separation 0.78 J/m², with a bare ionisation energy of 6.13 eV for B₄C and B–O nearest across (its joined cell's furthest atom, of B, moved 0.94 Å; less sure, for states deep in a bare slab's gap)"], "bonding": "shortest distance across 1.41 Å (B–O, the film's atom first); contacts within 1.17 times their covalent radii and 0.7 Å of both atoms' shortest: B–O 5.2 per nm² at 1.41–1.49 Å, B–Lu 5.2 per nm² at 2.37–2.95 Å, B–Nb 1.3 per nm² at 2.65 Å", "structure": {"cell_A": [[5.019, 0.0, 0.0], [1.038, 15.452, 0.0], [0.0, 0.0, 51.84]], "symbols": "O O Lu Nb O O O O Nb Lu O O O O Lu Nb O O O O Nb Lu O O O O Lu Nb O O O O Nb Lu O O O O Lu Nb O O O O Nb Lu O O O O Lu Nb O O O O Nb Lu O O O O Lu Nb O O O O Nb Lu O O O O Lu Nb O O O O Nb Lu O O O O Lu Nb O O O O Nb Lu O O O O Lu Nb O O O O Nb Lu O O O O Lu Nb O O O O Nb Lu O O O O Lu Nb O O O O Nb Lu O O O O Lu Nb O O O O Nb Lu O O B B B B B B B B C C C B B B B B B B B B B B B C C C B B B B B B B B B B B B C C C B B B B B B B B B B B B C C C B B B B B B B B B B B B C C C B B B B B B B B B B B B C C C B B B B B B B B B B B B C C C B B B B B B B B B B B B C C C B B B B B B B B B B B B C C C B B B B B B B B B B B B C C C B B B B B B B B B B B B C C C B B B B B B B B B B B B C C C B B B B", "substrate_atoms": 144, "positions_from_the_learned_potential_A": [[5.15, 4.06, 6.66], [2.73, 1.11, 6.66], [1.42, 2.58, 7.66], [3.76, 0.01, 7.69], [2.89, 3.91, 8.53], [4.99, 1.25, 8.53], [2.43, 1.31, 9.33], [0.43, 3.85, 9.33], [1.26, 0.0, 10.11], [3.94, 2.58, 10.35], [5.07, 0.86, 11.22], [2.81, 4.29, 11.22], [2.64, 1.71, 12.07], [5.24, 3.44, 12.07], [3.76, -0.0, 12.98], [1.43, 2.58, 13.17], [0.28, 1.28, 14.01], [2.57, 3.87, 14.01], [5.08, 3.87, 14.69], [2.79, 1.28, 14.69], [3.94, 2.58, 15.53], [1.25, -0.0, 15.73], [2.73, 3.44, 16.64], [0.13, 1.71, 16.64], [0.3, 4.28, 17.42], [2.55, 0.87, 17.42], [1.43, 2.58, 18.33], [3.76, -0.0, 18.53], [2.96, 3.86, 19.37], [4.91, 1.29, 19.37], [2.4, 1.29, 20.05], [0.45, 3.86, 20.05], [1.25, 0.0, 20.88], [3.94, 2.58, 21.08], [5.06, 0.87, 21.99], [2.81, 4.28, 21.99], [2.63, 1.71, 22.85], [0.24, 3.44, 22.79], [4.14, 5.19, 23.67], [1.42, 2.59, 23.9], [0.11, 1.37, 24.76], [2.69, 3.83, 24.73], [5.21, 3.91, 25.36], [2.62, 1.37, 25.53], [3.95, 2.63, 26.03], [1.06, 0.02, 26.41], [3.04, 3.77, 27.3], [0.18, 1.91, 27.36], [5.5, 9.21, 6.66], [3.07, 6.26, 6.66], [1.77, 7.73, 7.66], [4.11, 5.16, 7.69], [3.24, 9.06, 8.53], [5.33, 6.4, 8.53], [2.77, 6.46, 9.33], [0.78, 9.0, 9.33], [1.6, 5.15, 10.11], [4.28, 7.73, 10.35], [5.41, 6.01, 11.22], [3.16, 9.44, 11.22], [2.99, 6.86, 12.07], [5.58, 8.59, 12.07], [4.11, 5.15, 12.98], [1.77, 7.73, 13.17], [0.63, 6.43, 14.01], [2.92, 9.02, 14.01], [5.43, 9.02, 14.69], [3.14, 6.43, 14.69], [4.28, 7.73, 15.53], [1.6, 5.15, 15.73], [3.07, 8.59, 16.64], [0.48, 6.86, 16.64], [0.65, 9.43, 17.42], [2.9, 6.02, 17.42], [1.77, 7.73, 18.33], [4.11, 5.15, 18.53], [3.31, 9.01, 19.37], [5.26, 6.44, 19.37], [2.75, 6.44, 20.05], [0.8, 9.01, 20.05], [1.6, 5.15, 20.88], [4.28, 7.73, 21.08], [5.41, 6.02, 21.99], [3.16, 9.43, 21.99], [2.99, 6.87, 22.87], [0.6, 8.6, 22.81], [4.51, 10.37, 23.68], [1.77, 7.77, 23.95], [0.63, 6.46, 24.74], [3.1, 8.97, 24.78], [5.59, 8.98, 25.42], [3.13, 6.47, 25.65], [4.37, 7.78, 26.35], [1.55, 5.22, 26.49], [3.43, 8.73, 27.69], [0.5, 6.85, 27.35], [5.84, 14.36, 6.66], [3.42, 11.41, 6.66], [2.12, 12.88, 7.66], [4.45, 10.31, 7.69], [3.58, 14.21, 8.53], [5.68, 11.55, 8.53], [3.12, 11.61, 9.33], [1.13, 14.15, 9.33], [1.95, 10.3, 10.11], [4.63, 12.88, 10.35], [5.76, 11.17, 11.22], [3.5, 14.59, 11.22], [3.33, 12.01, 12.07], [5.93, 13.74, 12.07], [4.46, 10.3, 12.98], [2.12, 12.88, 13.17], [0.97, 11.59, 14.01], [3.27, 14.17, 14.01], [5.78, 14.17, 14.69], [3.48, 11.59, 14.69], [4.63, 12.88, 15.53], [1.95, 10.3, 15.73], [3.42, 13.74, 16.64], [0.82, 12.01, 16.64], [0.99, 14.58, 17.42], [3.24, 11.17, 17.42], [2.12, 12.88, 18.33], [4.46, 10.3, 18.53], [3.66, 14.16, 19.37], [5.6, 11.59, 19.37], [3.09, 11.59, 20.05], [1.15, 14.16, 20.05], [1.95, 10.3, 20.88], [4.63, 12.88, 21.08], [5.75, 11.17, 21.99], [3.5, 14.58, 21.99], [3.31, 12.02, 22.79], [5.84, 13.69, 22.87], [4.73, 15.37, 23.71], [2.13, 12.88, 23.93], [1.03, 11.59, 24.86], [2.96, 14.41, 24.62], [5.52, 14.2, 25.67], [3.56, 11.76, 25.36], [4.48, 12.85, 26.7], [2.13, 10.32, 26.2], [3.24, 13.98, 27.31], [5.72, 12.76, 28.12], [3.76, 6.34, 45.18], [5.16, 7.2, 45.18], [5.18, 5.67, 44.65], [3.75, 7.87, 44.64], [3.69, 5.23, 43.88], [1.23, 6.77, 43.86], [5.27, 8.32, 43.89], [4.21, 2.94, 44.11], [2.82, 6.77, 43.84], [0.21, 2.03, 43.75], [3.16, 3.83, 43.77], [3.69, 8.07, 42.93], [5.25, 5.49, 42.92], [0.97, 2.47, 42.5], [2.44, 3.37, 42.49], [5.22, 7.25, 42.44], [3.73, 6.32, 42.42], [2.48, 1.65, 41.96], [0.92, 4.19, 41.95], [1.49, 9.18, 41.06], [3.45, 2.88, 41.05], [2.44, 4.4, 41.06], [1.94, 6.81, 41.01], [5.08, 2.94, 41.05], [3.03, 5.88, 41.06], [0.85, 7.74, 41.06], [0.91, 4.19, 40.16], [2.49, 1.64, 40.14], [3.74, 6.33, 39.7], [5.21, 7.25, 39.68], [2.44, 3.39, 39.64], [0.97, 2.47, 39.62], [5.26, 5.5, 39.17], [3.68, 8.05, 39.16], [3.74, 5.31, 38.26], [1.19, 6.75, 38.26], [5.2, 8.27, 38.26], [4.17, 2.95, 38.26], [2.84, 6.81, 38.26], [0.25, 2.02, 38.26], [3.09, 3.88, 38.26], [3.68, 8.05, 37.36], [5.26, 5.5, 37.35], [0.97, 2.47, 36.9], [2.44, 3.39, 36.88], [5.21, 7.25, 36.84], [3.74, 6.33, 36.82], [2.49, 1.64, 36.38], [0.91, 4.19, 36.36], [1.49, 9.17, 35.46], [3.44, 2.88, 35.46], [2.43, 4.41, 35.46], [1.92, 6.81, 35.46], [5.09, 2.95, 35.46], [3.02, 5.88, 35.46], [0.84, 7.74, 35.46], [0.91, 4.19, 34.56], [2.49, 1.64, 34.55], [3.74, 6.33, 34.1], [5.21, 7.25, 34.08], [2.44, 3.39, 34.04], [0.97, 2.47, 34.03], [5.26, 5.5, 33.58], [3.68, 8.05, 33.57], [3.74, 5.32, 32.66], [1.21, 6.74, 32.66], [5.21, 8.27, 32.66], [4.18, 2.95, 32.73], [2.84, 6.81, 32.66], [0.24, 2.01, 32.69], [3.09, 3.89, 32.67], [3.7, 8.06, 31.74], [5.26, 5.5, 31.74], [0.94, 2.47, 31.35], [2.43, 3.37, 31.33], [5.24, 7.24, 31.22], [3.76, 6.32, 31.19], [2.47, 1.63, 30.84], [0.89, 4.18, 30.76], [1.47, 9.18, 29.78], [3.45, 2.84, 29.93], [2.46, 4.38, 29.9], [1.98, 6.76, 29.65], [5.06, 2.91, 29.92], [2.98, 5.82, 29.95], [1.01, 7.75, 29.99], [0.93, 4.07, 29.01], [2.41, 1.7, 29.09], [2.46, 3.31, 28.52], [0.89, 2.38, 28.52], [4.28, 14.07, 45.18], [5.68, 14.92, 45.18], [5.7, 13.39, 44.65], [3.23, 0.15, 44.64], [4.21, 12.96, 43.88], [1.75, 14.49, 43.86], [4.75, 0.59, 43.89], [4.73, 10.66, 44.11], [3.34, 14.49, 43.84], [0.73, 9.75, 43.75], [3.68, 11.56, 43.77], [3.17, 0.35, 42.93], [5.77, 13.21, 42.92], [1.49, 10.2, 42.5], [2.96, 11.09, 42.49], [5.74, 14.98, 42.44], [4.25, 14.05, 42.42], [3.0, 9.37, 41.96], [1.44, 11.91, 41.95], [0.97, 1.45, 41.06], [3.97, 10.6, 41.05], [2.96, 12.12, 41.06], [2.46, 14.54, 41.01], [5.6, 10.67, 41.05], [3.55, 13.6, 41.06], [0.33, 0.01, 41.06], [1.43, 11.92, 40.16], [3.01, 9.37, 40.14], [4.26, 14.05, 39.7], [5.73, 14.97, 39.68], [2.96, 11.11, 39.64], [1.49, 10.19, 39.62], [5.78, 13.23, 39.17], [3.16, 0.33, 39.16], [4.26, 13.03, 38.26], [1.71, 14.47, 38.26], [4.68, 0.55, 38.26], [4.69, 10.68, 38.26], [3.36, 14.54, 38.26], [0.77, 9.75, 38.26], [3.61, 11.61, 38.26], [3.16, 0.33, 37.36], [5.78, 13.23, 37.35], [1.49, 10.19, 36.9], [2.96, 11.11, 36.88], [5.73, 14.98, 36.84], [4.26, 14.05, 36.82], [3.01, 9.37, 36.38], [1.43, 11.92, 36.36], [0.97, 1.44, 35.46], [3.96, 10.61, 35.46], [2.95, 12.13, 35.46], [2.44, 14.54, 35.46], [5.61, 10.67, 35.46], [3.54, 13.61, 35.46], [0.32, 0.02, 35.46], [1.43, 11.92, 34.56], [3.01, 9.37, 34.55], [4.26, 14.05, 34.1], [5.73, 14.97, 34.08], [2.96, 11.11, 34.04], [1.49, 10.19, 34.03], [5.78, 13.23, 33.58], [3.16, 0.33, 33.57], [4.26, 13.03, 32.68], [1.71, 14.47, 32.67], [4.68, 0.53, 32.66], [4.73, 10.67, 32.68], [3.35, 14.53, 32.69], [0.8, 9.74, 32.64], [3.62, 11.59, 32.66], [3.16, 0.32, 31.79], [5.77, 13.23, 31.76], [1.5, 10.2, 31.27], [2.97, 11.1, 31.27], [5.71, 14.95, 31.22], [4.24, 14.06, 31.27], [3.03, 9.36, 30.74], [1.44, 11.94, 30.8], [0.94, 1.4, 29.94], [3.98, 10.66, 29.83], [2.97, 12.19, 29.85], [2.49, 14.6, 29.63], [5.61, 10.68, 29.87], [3.42, 13.62, 30.07], [1.4, 15.45, 29.94], [1.42, 11.89, 28.98], [3.01, 9.54, 28.85], [3.02, 11.25, 28.39], [1.45, 10.26, 28.47]], "relaxed_positions_A": [[5.15, 4.06, 6.66], [2.73, 1.11, 6.66], [1.42, 2.58, 7.66], [3.76, 0.01, 7.69], [2.89, 3.91, 8.53], [4.99, 1.25, 8.53], [2.43, 1.31, 9.33], [0.43, 3.85, 9.33], [1.26, 0.0, 10.11], [3.94, 2.58, 10.35], [5.07, 0.86, 11.22], [2.81, 4.29, 11.22], [2.64, 1.71, 12.07], [5.24, 3.44, 12.07], [3.76, 0.0, 12.98], [1.43, 2.58, 13.17], [0.28, 1.28, 14.01], [2.57, 3.87, 14.01], [5.08, 3.87, 14.69], [2.79, 1.28, 14.69], [3.94, 2.58, 15.53], [1.25, 0.0, 15.73], [2.73, 3.44, 16.64], [0.13, 1.71, 16.64], [0.3, 4.28, 17.42], [2.55, 0.87, 17.42], [1.43, 2.58, 18.33], [3.76, 0.0, 18.53], [2.96, 3.86, 19.37], [4.91, 1.29, 19.37], [2.4, 1.29, 20.05], [0.45, 3.86, 20.05], [1.25, 0.0, 20.88], [3.94, 2.58, 21.08], [5.06, 0.87, 21.99], [2.81, 4.28, 21.99], [2.63, 1.69, 22.81], [0.23, 3.46, 22.76], [4.15, 5.19, 23.68], [1.42, 2.58, 23.87], [0.1, 1.37, 24.71], [2.69, 3.82, 24.68], [5.2, 3.9, 25.35], [2.61, 1.35, 25.48], [3.94, 2.61, 26.03], [1.01, -0.01, 26.35], [2.96, 3.7, 27.24], [0.1, 1.83, 27.35], [5.5, 9.21, 6.66], [3.07, 6.26, 6.66], [1.77, 7.73, 7.66], [4.11, 5.16, 7.69], [3.24, 9.06, 8.53], [5.33, 6.4, 8.53], [2.77, 6.46, 9.33], [0.78, 9.0, 9.33], [1.6, 5.15, 10.11], [4.28, 7.73, 10.35], [5.41, 6.01, 11.22], [3.16, 9.44, 11.22], [2.99, 6.86, 12.07], [5.58, 8.59, 12.07], [4.11, 5.15, 12.98], [1.77, 7.73, 13.17], [0.63, 6.43, 14.01], [2.92, 9.02, 14.01], [5.43, 9.02, 14.69], [3.14, 6.43, 14.69], [4.28, 7.73, 15.53], [1.6, 5.15, 15.73], [3.07, 8.59, 16.64], [0.48, 6.86, 16.64], [0.65, 9.43, 17.42], [2.9, 6.02, 17.42], [1.77, 7.73, 18.33], [4.11, 5.15, 18.53], [3.31, 9.01, 19.37], [5.26, 6.44, 19.37], [2.75, 6.44, 20.05], [0.8, 9.01, 20.05], [1.6, 5.15, 20.88], [4.28, 7.73, 21.08], [5.41, 6.02, 21.99], [3.16, 9.43, 21.99], [3.02, 6.86, 22.82], [0.6, 8.6, 22.76], [4.51, 10.37, 23.68], [1.78, 7.76, 23.9], [0.7, 6.4, 24.67], [3.09, 8.96, 24.73], [5.59, 8.97, 25.35], [3.19, 6.45, 25.62], [4.38, 7.81, 26.35], [1.56, 5.22, 26.43], [3.38, 8.78, 27.64], [0.53, 6.86, 27.28], [5.84, 14.36, 6.66], [3.42, 11.41, 6.66], [2.12, 12.88, 7.66], [4.45, 10.31, 7.69], [3.58, 14.21, 8.53], [5.68, 11.55, 8.53], [3.12, 11.61, 9.33], [1.13, 14.15, 9.33], [1.95, 10.3, 10.11], [4.63, 12.88, 10.35], [5.76, 11.17, 11.22], [3.5, 14.59, 11.22], [3.33, 12.01, 12.07], [5.93, 13.74, 12.07], [4.46, 10.3, 12.98], [2.12, 12.88, 13.17], [0.97, 11.59, 14.01], [3.27, 14.17, 14.01], [5.78, 14.17, 14.69], [3.48, 11.59, 14.69], [4.63, 12.88, 15.53], [1.95, 10.3, 15.73], [3.42, 13.74, 16.64], [0.82, 12.01, 16.64], [0.99, 14.58, 17.42], [3.24, 11.17, 17.42], [2.12, 12.88, 18.33], [4.46, 10.3, 18.53], [3.66, 14.16, 19.37], [5.6, 11.59, 19.37], [3.09, 11.59, 20.05], [1.15, 14.16, 20.05], [1.95, 10.3, 20.88], [4.63, 12.88, 21.08], [5.75, 11.17, 21.99], [3.5, 14.58, 21.99], [3.31, 12.02, 22.74], [5.84, 13.7, 22.8], [4.73, 15.34, 23.73], [2.11, 12.88, 23.88], [1.04, 11.57, 24.79], [2.94, 14.41, 24.56], [5.51, 14.19, 25.56], [3.56, 11.7, 25.28], [4.43, 12.79, 26.68], [2.14, 10.32, 26.15], [3.18, 13.94, 27.16], [5.64, 12.88, 28.13], [3.74, 6.38, 45.09], [5.13, 7.23, 45.1], [5.16, 5.7, 44.57], [3.72, 7.91, 44.56], [3.67, 5.27, 43.79], [1.21, 6.8, 43.77], [5.25, 8.35, 43.8], [4.18, 2.97, 44.02], [2.8, 6.8, 43.75], [0.19, 2.06, 43.67], [3.14, 3.86, 43.68], [3.66, 8.11, 42.84], [5.23, 5.52, 42.84], [0.95, 2.51, 42.41], [2.42, 3.4, 42.41], [5.19, 7.29, 42.35], [3.7, 6.36, 42.34], [2.46, 1.68, 41.88], [0.89, 4.22, 41.87], [1.46, 9.21, 40.97], [3.43, 2.91, 40.97], [2.41, 4.43, 40.98], [1.92, 6.85, 40.93], [5.06, 2.97, 40.96], [3.01, 5.91, 40.97], [0.82, 7.77, 40.98], [0.88, 4.23, 40.07], [2.46, 1.67, 40.06], [3.72, 6.36, 39.61], [5.18, 7.28, 39.6], [2.42, 3.42, 39.55], [0.95, 2.5, 39.54], [5.23, 5.54, 39.09], [3.65, 8.09, 39.08], [3.72, 5.34, 38.18], [1.17, 6.78, 38.18], [5.18, 8.31, 38.18], [4.15, 2.98, 38.18], [2.81, 6.84, 38.18], [0.23, 2.06, 38.18], [3.06, 3.92, 38.18], [3.65, 8.09, 37.27], [5.23, 5.54, 37.26], [0.95, 2.5, 36.81], [2.42, 3.42, 36.8], [5.19, 7.28, 36.75], [3.72, 6.36, 36.74], [2.46, 1.67, 36.29], [0.88, 4.22, 36.28], [1.47, 9.2, 35.38], [3.42, 2.92, 35.38], [2.41, 4.44, 35.38], [1.9, 6.85, 35.38], [5.06, 2.98, 35.38], [3.0, 5.92, 35.38], [0.81, 7.78, 35.38], [0.88, 4.23, 34.47], [2.46, 1.67, 34.46], [3.72, 6.36, 34.01], [5.18, 7.28, 34.0], [2.42, 3.42, 33.96], [0.95, 2.5, 33.94], [5.23, 5.54, 33.49], [3.65, 8.09, 33.48], [3.71, 5.36, 32.56], [1.18, 6.78, 32.56], [5.18, 8.31, 32.56], [4.12, 2.98, 32.61], [2.81, 6.86, 32.56], [0.19, 2.04, 32.63], [3.05, 3.94, 32.59], [3.66, 8.1, 31.64], [5.24, 5.53, 31.66], [0.91, 2.48, 31.29], [2.39, 3.38, 31.25], [5.19, 7.28, 31.11], [3.74, 6.34, 31.06], [2.43, 1.64, 30.81], [0.85, 4.19, 30.7], [1.47, 9.24, 29.73], [3.39, 2.8, 29.86], [2.4, 4.35, 29.81], [1.93, 6.75, 29.47], [5.01, 2.9, 29.87], [2.95, 5.81, 29.81], [1.0, 7.78, 29.9], [0.87, 4.04, 28.91], [2.34, 1.48, 29.01], [2.38, 3.2, 28.46], [0.83, 2.33, 28.51], [4.26, 14.1, 45.09], [5.65, 14.96, 45.1], [5.67, 13.43, 44.57], [3.2, 0.18, 44.56], [4.19, 12.99, 43.79], [1.72, 14.53, 43.77], [4.73, 0.63, 43.8], [4.7, 10.7, 44.02], [3.32, 14.53, 43.75], [0.71, 9.79, 43.67], [3.66, 11.59, 43.68], [3.14, 0.38, 42.84], [5.75, 13.25, 42.84], [1.47, 10.23, 42.41], [2.93, 11.13, 42.41], [5.71, 15.01, 42.35], [4.22, 14.08, 42.34], [2.98, 9.41, 41.88], [1.41, 11.95, 41.87], [0.94, 1.49, 40.97], [3.95, 10.64, 40.97], [2.93, 12.16, 40.98], [2.44, 14.57, 40.93], [5.58, 10.7, 40.96], [3.53, 13.64, 40.97], [0.3, 0.05, 40.98], [1.4, 11.95, 40.07], [2.98, 9.4, 40.06], [4.24, 14.09, 39.61], [5.7, 15.01, 39.6], [2.94, 11.15, 39.55], [1.47, 10.23, 39.54], [5.75, 13.26, 39.09], [3.13, 0.36, 39.08], [4.24, 13.07, 38.18], [1.69, 14.51, 38.18], [4.66, 0.58, 38.18], [4.67, 10.71, 38.18], [3.33, 14.57, 38.18], [0.75, 9.78, 38.18], [3.58, 11.64, 38.18], [3.13, 0.36, 37.27], [5.75, 13.26, 37.26], [1.47, 10.23, 36.81], [2.94, 11.15, 36.8], [5.7, 15.01, 36.75], [4.24, 14.09, 36.74], [2.98, 9.4, 36.29], [1.4, 11.95, 36.28], [0.95, 1.48, 35.38], [3.94, 10.64, 35.38], [2.93, 12.17, 35.38], [2.42, 14.57, 35.38], [5.58, 10.71, 35.38], [3.52, 13.64, 35.38], [0.29, 0.05, 35.38], [1.4, 11.95, 34.47], [2.98, 9.4, 34.46], [4.24, 14.09, 34.01], [5.7, 15.01, 34.0], [2.94, 11.15, 33.96], [1.47, 10.23, 33.94], [5.75, 13.26, 33.49], [3.13, 0.36, 33.48], [4.23, 13.06, 32.6], [1.69, 14.51, 32.57], [4.67, 0.56, 32.58], [4.67, 10.71, 32.57], [3.33, 14.56, 32.6], [0.76, 9.79, 32.56], [3.58, 11.64, 32.58], [3.16, 0.36, 31.71], [5.72, 13.26, 31.68], [1.48, 10.27, 31.2], [2.93, 11.21, 31.18], [5.73, 14.95, 31.1], [4.2, 14.12, 31.18], [3.0, 9.45, 30.64], [1.4, 12.01, 30.72], [0.9, 1.37, 29.95], [3.94, 10.79, 29.75], [2.88, 12.37, 29.77], [2.87, 15.1, 29.17], [5.58, 10.77, 29.8], [3.36, 13.87, 29.9], [1.49, 15.35, 29.82], [1.38, 12.0, 28.92], [2.96, 9.64, 28.79], [2.96, 11.34, 28.34], [1.36, 10.34, 28.38]], "largest_force_eV_per_A": 0.018}, "notes_on_the_results": {"warnings": ["The slab of B₄C carries a field, by which its levels are put 0.22 eV higher at the interface than in its middle. The values are less sure for that.", "Alone, the slab of B₄C has states deep in its gap, as a face that isn't fully reconstructed does. Its bare levels, the dipole and the work may therefore be far from a real surface's, and so may the line-up where the crystals hardly bond.", "The joined cell has next to no gap in r²SCAN, so the offsets depend on how the states there are filled."]}, "run_times": ["structure search with the learned potential PET-MAD and D3 (324 atoms): 864 s on 16 vCPUs (AMD EPYC).", "r²SCAN+rVV10 potentials and edges of a bulk crystal in our DFT code (12 atoms): 8 s on 16 vCPUs (AMD EPYC).", "HSE06 band edges of a bulk crystal in our DFT code (12 atoms): 42 s on 16 vCPUs (AMD EPYC).", "r²SCAN+rVV10 potentials and edges of a bulk crystal in our DFT code (15 atoms): 5 s on 16 vCPUs (AMD EPYC).", "HSE06 band edges of a bulk crystal in our DFT code (15 atoms): 6 s on 16 vCPUs (AMD EPYC).", "r²SCAN+rVV10 relaxation of a slab in our DFT code, 7 runs (144 to 324 atoms): 736 to 24,064 s each on 16 vCPUs (AMD EPYC, Intel Xeon).", "r²SCAN+rVV10 single point of a slab in our DFT code, 3 runs (144 to 324 atoms): 647 to 4,567 s each on 16 vCPUs (AMD EPYC, Intel Xeon).", "r²SCAN+rVV10 relaxation of a slab in our DFT code, 2 runs (180 atoms): 384 to 497 s each on 16 vCPUs (Intel Xeon).", "r²SCAN+rVV10 single point of a slab in our DFT code, 2 runs (180 atoms): 69 to 92 s each on 16 vCPUs (Intel Xeon)."]}